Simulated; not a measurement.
{"title": "C dissolved in θ-TaN, between its sites and at its vacancies", "series": ["C in conducting nitrides, at vacancies", "C in conducting nitrides, between the sites", "Light impurities in θ-TaN, at N vacancies", "Light impurities in θ-TaN, at Ta vacancies", "Light impurities in θ-TaN, between the sites"], "method": "Plane-wave PAW DFT in VASP 6.6.1, in a neutral periodic cell of the ideal crystal, of fixed size, with no spin–orbit coupling. The supercells have no spin, though PBEsol tested the guest's main structures for a moment. The learned potentials PET-OMat-S 1.0 and PET-MAD-S 1.6 proposed structures and shaped the optimiser's steps, and give none of the values. r²SCAN relaxed them with quicker settings: a coarse 2×2×2 k-mesh, a smearing of 0.2 eV, a cutoff of 400 eV, and softer PAW datasets, some with fewer semicore shells. Those also gave the guest's force constants, by central differences with the host held still. Its final energies are single points at 500 eV, with the recommended or harder datasets, on a 5×5×5 mesh in the coarse mesh's density (Harris's energy), extrapolated from a smearing of 0.1 eV to none. For those each structure was given any symmetry that it had within 0.1 Å, and stretched to those datasets' lattice, which was relaxed at 800 eV. r²SCAN+rVV10, PBEsol and RPBE gave single points at those structures on the coarse mesh, stretched to each one's own lattice (for r²SCAN+rVV10 only to first order, by the pressure), and take r²SCAN's correction for the mesh and its force constants. Each relaxed its own gases and elements.", "search": "Each potential relaxed the guest from starts all over the crystal and within 2.8 Å of each vacancy, and shook the lowest forms. Forms with a neighbour of another element in the vacancy, and the guest at that neighbour's site, were also sought. r²SCAN screened the unlike low ones by single points, and relaxed the likeliest. A lower form can be missed, and the guest meets no other defect or guest. Twenty random cases were searched again, harder and from another seed but with the same potentials. They gave no lower interstitial, and one trap that was 0.04 eV lower. ", "definitions": "A solution energy is that of putting one guest atom in the crystal, in the lowest form found, and is positive where that costs energy. It's static unless it has the zero-point energies, of the guest and the gas alone. At a vacancy the guest may take the empty site or lie beside it, and the removed atom joins its own pure element (N₂ gas; body-centred cubic Ta), so those energies are lower in a crystal that is poor in that element, and the sites are not for one equilibrium. A binding energy is that gained when an interstitial guest meets a vacancy that is already there. A solubility is the guests per host atom in equilibrium with 1 bar of each named gas, for an ideal gas and guests that don't meet. Above about −2 it only says how far the guest's activity must fall for the solution to be dilute, and any compound that the guest forms with the host would cap it. Values at a temperature count the guest's own harmonic vibrations and its equivalent places, but not the host's vibrations, expansion, melting or changes of phase, which can be worth a decade or two. A relaxation volume is the defect's swelling of the crystal at a fixed shape: the rise in the cell's pressure times its volume, over the bulk modulus for an even scaling of the perfect crystal. A free crystal's can differ much where the crystal is anisotropic or its atoms shift under pressure, and a small one even in sign. The strain energy is roughly what the even swelling would release, and hasn't been taken off.", "known_errors": "We found no sound measurement for this sort of guest and host, so these values are unchecked. In tests, a still finer mesh moved solution and binding energies by up to 0.07 eV (6%) in eight cases, harder datasets at 600 eV by up to 0.04 eV (1%) in six, and a self-consistent density moved five solution energies by up to 0.03 eV (1%). Seventeen metals' vacancies were within 3% of a second program's. The fine mesh's own correction can be 0.6 eV (20 to 60%), so the other methods, which borrow it, aren't wholly independent. The cell's size wasn't tested. Relaxation volumes come from the coarse mesh, and were up to 12% off for five interstitials, and probably about 20% for copper's vacancy, though one doubtful test gave 50%.", "host": {"name": "θ-TaN", "structure": "WC type", "space_group": "P-6m2 (187)", "r²SCAN lattice constants, Å": [2.94, 2.94, 2.888], "r²SCAN bulk modulus, under a uniform stretch with no relaxation, GPa": 361, "supercell": "128 sites, about 12 Å or more from their images", "formation energy, eV per atom": {"r²SCAN": -1.31, "r²SCAN+rVV10": -1.39, "PBEsol": -1.33, "RPBE": -0.95}, "r²SCAN mean Bader charges, e": {"Ta": 1.62, "N": -1.62}}, "forms": {"as an interstitial": {"solution energy, eV": {"from diamond": {"static": {"r²SCAN": 5.93, "r²SCAN+rVV10": 6.04, "PBEsol": 5.72, "RPBE": 5.41}}, "from CH₄, leaving H₂": {"static": {"r²SCAN": 7.28, "r²SCAN+rVV10": 7.26, "PBEsol": 7.01, "RPBE": 6.86}, "with zero-point energies": {"r²SCAN": 6.77, "r²SCAN+rVV10": 6.74, "PBEsol": 6.5, "RPBE": 6.33}}}, "agreement": "r²SCAN, r²SCAN+rVV10, PBEsol and RPBE put the static solution energy from diamond from 5.41 to 6.04 eV, a spread of 11% of r²SCAN's value.", "log₁₀ of the solubility in this form": {"under CH₄ and H₂": {"100 °C": {"r²SCAN": -87.8, "r²SCAN+rVV10": -87.3, "PBEsol": -84.3, "RPBE": -81.9}, "400 °C": {"r²SCAN": -46.1, "r²SCAN+rVV10": -45.8, "PBEsol": -44.2, "RPBE": -42.9}, "800 °C": {"r²SCAN": -26.5, "r²SCAN+rVV10": -26.3, "PBEsol": -25.4, "RPBE": -24.5}}}, "r²SCAN's lowest form": {"form": "The guest is on a site of N, 0.61 Å from its centre. Site with no atom of its own within 0.7 Å: N (0.6 Å from the guest). An atom of N (1.3 Å from the guest) lies off the sites, or shares one.", "guest's nearest atoms' distances, Å": {"N": [1.28]}, "guest's Bader charge, e": -0.37, "guest's Bader volume, Å³": 7.1, "quanta of the guest's vibrations, meV": [83, 83, 160], "relaxation volume, Å³": 13.0, "strain energy of the fixed cell, eV": 0.14, "atoms around the guest (x y z from it, Å)": "N 0.00 0.00 -1.28; Ta 0.00 -1.78 0.93; Ta -1.54 0.89 0.93; Ta 1.54 0.89 0.93; N 0.00 0.00 2.38; Ta 0.00 -1.77 -2.15; Ta -1.53 0.89 -2.15; Ta 1.53 0.89 -2.15; N -2.93 0.02 -0.61; N -1.45 -2.55 -0.61; N 2.93 0.02 -0.61; N 1.48 2.53 -0.61; N 1.45 -2.55 -0.61; N -1.48 2.53 -0.61; Ta -2.94 -1.70 0.84; Ta 2.94 -1.70 0.84; Ta 0.00 3.39 0.84"}, "other low forms": [{"static energy over that form, eV": {"r²SCAN": 0.06, "r²SCAN+rVV10": 0.0, "PBEsol": -0.17, "RPBE": 0.06}, "in r²SCAN": {"form": "The guest is on a site of N, 0.61 Å from its centre. Site with no atom of its own within 0.7 Å: N (0.6 Å from the guest). An atom of N (1.3 Å from the guest) lies off the sites, or shares one.", "guest's nearest atoms' distances, Å": {"N": [1.3]}, "guest's Bader charge, e": -0.36, "guest's Bader volume, Å³": 7.3, "quanta of the guest's vibrations, meV": [52, 87, 152], "relaxation volume, Å³": 9.5, "strain energy of the fixed cell, eV": 0.07, "atoms around the guest (x y z from it, Å)": "N 1.29 -0.17 0.00; Ta -0.97 0.97 -1.50; Ta -0.97 0.97 1.50; Ta 0.63 -1.66 -1.45; Ta 0.63 -1.66 1.45; N -2.44 0.08 0.00; N -0.86 -2.52 0.00; Ta 2.16 0.93 -1.48; Ta 2.16 0.93 1.48; N -0.92 2.64 0.00; N 0.61 0.06 -2.88; N 0.61 0.06 2.88; Ta -2.35 -1.64 -1.45; Ta -2.35 -1.64 1.45; N 2.11 -2.55 0.00; N 2.10 2.59 0.00"}}, {"static energy over that form, eV": {"r²SCAN": 0.05, "r²SCAN+rVV10": 0.05, "PBEsol": -0.03, "RPBE": -0.03}, "in r²SCAN": {"form": "The guest is on a site of N, 0.03 Å from its centre. Site with no atom of its own within 0.7 Å: N (2.9 Å from the guest). An atom of N (3.0 Å from the guest) lies off the sites, or shares one. An atom of N (3.0 Å from the guest) lies off the sites, or shares one.", "guest's nearest atoms' distances, Å": {"Ta": [2.24, 2.24, 2.24, 2.24, 2.24, 2.24]}, "guest's Bader charge, e": -1.7, "guest's Bader volume, Å³": 10.7, "quanta of the guest's vibrations, meV": [75, 77, 83], "relaxation volume, Å³": 13.4, "strain energy of the fixed cell, eV": 0.15, "atoms around the guest (x y z from it, Å)": "Ta 0.03 -1.71 -1.44; Ta 0.03 -1.71 1.44; Ta 1.49 0.84 -1.44; Ta 1.49 0.84 1.44; Ta -1.44 0.77 -1.53; Ta -1.44 0.77 1.53; N -2.91 0.00 0.00; N 0.04 -0.02 -2.92; N 0.04 -0.02 2.92; N -1.45 -2.57 0.00; N 1.49 2.57 0.00; N 1.50 -2.56 0.00; N 2.98 -0.01 0.00; N -1.46 2.56 -0.65; N -1.46 2.56 0.65"}}]}, "at the N vacancy": {"lone vacancy's formation energy, eV": {"r²SCAN": 5.13, "r²SCAN+rVV10": 5.33, "PBEsol": 5.05, "RPBE": 4.19}, "solution energy, with the making of the vacancy, eV": {"from diamond": {"static": {"r²SCAN": 1.49, "r²SCAN+rVV10": 1.64, "PBEsol": 1.64, "RPBE": 0.86}}, "from CH₄, leaving H₂": {"static": {"r²SCAN": 2.84, "r²SCAN+rVV10": 2.86, "PBEsol": 2.94, "RPBE": 2.31}, "with zero-point energies": {"r²SCAN": 2.29, "r²SCAN+rVV10": 2.31, "PBEsol": 2.41, "RPBE": 1.78}}}, "binding energy, eV": {"static": {"r²SCAN": 9.56, "r²SCAN+rVV10": 9.73, "PBEsol": 9.12, "RPBE": 8.74}, "with zero-point energies": {"r²SCAN": 9.6, "r²SCAN+rVV10": 9.76, "PBEsol": 9.14, "RPBE": 8.73}}, "agreement": "r²SCAN, r²SCAN+rVV10, PBEsol and RPBE put the static binding energy from 8.74 to 9.73 eV, a spread of 10% of r²SCAN's value.", "log₁₀ of the vacancies per host atom that would trap half of the guests": {"100 °C": {"r²SCAN": -129.1, "r²SCAN+rVV10": -131.1, "PBEsol": -123.0, "RPBE": -117.4}, "400 °C": {"r²SCAN": -71.2, "r²SCAN+rVV10": -72.3, "PBEsol": -67.9, "RPBE": -64.8}, "800 °C": {"r²SCAN": -44.4, "r²SCAN+rVV10": -45.1, "PBEsol": -42.3, "RPBE": -40.4}}, "in r²SCAN": {"form": "The guest is on a site of N, 0.0 Å from its centre.", "guest's nearest atoms' distances, Å": {"Ta": [2.22, 2.22, 2.22, 2.22, 2.22, 2.22]}, "guest's Bader charge, e": -1.69, "guest's Bader volume, Å³": 10.4, "quanta of the guest's vibrations, meV": [79, 79, 86], "relaxation volume, Å³": 1.5, "strain energy of the fixed cell, eV": 0.0, "atoms around the guest (x y z from it, Å)": "Ta 1.47 0.85 1.44; Ta 1.47 0.85 -1.44; Ta -1.47 0.85 1.44; Ta -1.47 0.85 -1.44; Ta 0.00 -1.70 1.44; Ta 0.00 -1.70 -1.44; N 0.00 0.00 -2.90; N 0.00 0.00 2.90; N 1.48 -2.56 0.00; N -1.48 2.56 0.00; N -1.48 -2.56 0.00; N -2.95 0.00 0.00; N 1.48 2.56 0.00; N 2.95 0.00 0.00"}}, "at the Ta vacancy": {"lone vacancy's formation energy, eV": {"r²SCAN": 3.66, "r²SCAN+rVV10": 3.87, "PBEsol": 3.71, "RPBE": 3.04}, "solution energy, with the making of the vacancy, eV": {"from diamond": {"static": {"r²SCAN": 6.67, "r²SCAN+rVV10": 6.85, "PBEsol": 6.62, "RPBE": 5.83}}, "from CH₄, leaving H₂": {"static": {"r²SCAN": 8.02, "r²SCAN+rVV10": 8.07, "PBEsol": 7.91, "RPBE": 7.28}, "with zero-point energies": {"r²SCAN": 7.49, "r²SCAN+rVV10": 7.54, "PBEsol": 7.4, "RPBE": 6.76}}}, "binding energy, eV": {"static": {"r²SCAN": 2.91, "r²SCAN+rVV10": 3.06, "PBEsol": 2.8, "RPBE": 2.62}, "with zero-point energies": {"r²SCAN": 2.94, "r²SCAN+rVV10": 3.07, "PBEsol": 2.81, "RPBE": 2.6}}, "agreement": "r²SCAN, r²SCAN+rVV10, PBEsol and RPBE put the static binding energy from 2.62 to 3.06 eV, a spread of 15% of r²SCAN's value.", "log₁₀ of the vacancies per host atom that would trap half of the guests": {"100 °C": {"r²SCAN": -39.8, "r²SCAN+rVV10": -41.5, "PBEsol": -38.2, "RPBE": -35.4}, "400 °C": {"r²SCAN": -22.0, "r²SCAN+rVV10": -23.0, "PBEsol": -21.2, "RPBE": -19.6}, "800 °C": {"r²SCAN": -13.8, "r²SCAN+rVV10": -14.4, "PBEsol": -13.3, "RPBE": -12.3}}, "in r²SCAN": {"form": "The guest is on a site of N, 0.11 Å from its centre. Site with no atom of its own within 0.7 Å: Ta (2.3 Å from the guest). An atom of N (1.3 Å from the guest) lies off the sites, or shares one.", "guest's nearest atoms' distances, Å": {"N": [1.35]}, "guest's Bader charge, e": -0.6, "guest's Bader volume, Å³": 7.7, "quanta of the guest's vibrations, meV": [69, 83, 123], "relaxation volume, Å³": 0.0, "strain energy of the fixed cell, eV": 0.0, "atoms around the guest (x y z from it, Å)": "N 0.87 0.50 -0.90; Ta 0.09 -1.66 1.41; Ta -1.40 0.91 1.41; Ta 0.07 -1.62 -1.51; Ta -1.37 0.87 -1.51; Ta 1.60 0.92 1.29; N 0.10 0.06 2.85; N -2.86 0.06 -0.05; N -1.38 -2.51 -0.05; N 1.57 -2.47 -0.06; N -1.36 2.59 -0.06; N -0.04 -0.02 -3.07; N 3.18 -0.01 0.05; N 1.58 2.75 0.05"}}}, "run_times": ["a perfect crystal, relaxed in r²SCAN in VASP, 4 runs (1 to 2 atoms): 60 to 240 s each on 32 vCPUs (AMD EPYC, Intel Xeon).", "a perfect crystal, relaxed in PBEsol in VASP, 3 runs (1 to 2 atoms): 49 to 66 s each on 32 vCPUs (AMD EPYC, Intel Xeon).", "a perfect crystal, relaxed in RPBE in VASP, 3 runs (1 to 2 atoms): 35 to 106 s each on 32 vCPUs (AMD EPYC, Intel Xeon).", "a perfect crystal, relaxed in r²SCAN+rVV10 in VASP, 3 runs (1 to 2 atoms): 68 to 127 s each on 32 vCPUs (AMD EPYC).", "a reference gas, relaxed in r²SCAN in VASP, with its vibrations, 3 runs (2 to 5 atoms): 197 to 443 s each on 16 vCPUs (AMD EPYC).", "a reference gas, relaxed in PBEsol in VASP, with its vibrations, 3 runs (2 to 5 atoms): 131 to 223 s each on 16 vCPUs (AMD EPYC).", "a reference gas, relaxed in RPBE in VASP, with its vibrations, 3 runs (2 to 5 atoms): 90 to 269 s each on 16 vCPUs (AMD EPYC, Intel Xeon).", "a reference gas, relaxed in r²SCAN+rVV10 in VASP, with its vibrations, 3 runs (2 to 5 atoms): 550 to 2,214 s each on 16 vCPUs (AMD EPYC).", "single points in r²SCAN and r²SCAN+rVV10 in VASP, with Bader charges by critic2, and r²SCAN's levels on the fine mesh, 10 runs (127 to 129 atoms): 1,807 to 8,013 s each on 32 vCPUs (AMD EPYC, Intel Xeon).", "a PBEsol single point in VASP, on the coarse mesh, 10 runs (127 to 129 atoms): 561 to 964 s each on 16 vCPUs (AMD EPYC, Intel Xeon).", "a RPBE single point in VASP, on the coarse mesh, 10 runs (127 to 129 atoms): 676 to 1,415 s each on 16 vCPUs (AMD EPYC, Intel Xeon).", "a search for forms and paths with the learned potential PET-OMat-S 1.0, which only proposes structures (129 atoms): 3,736 s on 8 vCPUs (AMD EPYC).", "a search for forms and paths with the learned potential PET-MAD-S 1.6, which only proposes structures (129 atoms): 5,522 s on 8 vCPUs (AMD EPYC).", "the choice of the next runs, with any further paths from the learned potential PET-OMat-S 1.0, 13 runs: 3 to 9 s each on 4 vCPUs (AMD EPYC, Intel Xeon).", "a r²SCAN single point in VASP, to screen a proposed structure, 89 runs (127 to 129 atoms): 474 to 1,475 s each on 16 vCPUs (AMD EPYC, Intel Xeon).", "a r²SCAN relaxation in VASP, with the guest's force constants, 6 runs (128 to 129 atoms): 1,670 to 2,341 s each on 32 vCPUs (AMD EPYC, Intel Xeon).", "a r²SCAN search for a saddle in VASP, with the guest's force constants and a descent to its ends, 3 runs (129 atoms): 2,502 to 8,025 s each on 32 vCPUs (AMD EPYC, Intel Xeon).", "a r²SCAN search for a saddle in VASP, from an elastic band, with the guest's force constants and a descent to its ends (129 atoms): 16,883 s on 32 vCPUs (Intel Xeon).", "PBEsol single points in VASP, with and without spin, 4 runs (128 to 129 atoms): 1,546 to 2,006 s each on 16 vCPUs (AMD EPYC).", "a search for single sites' forms with the learned potential PET-MAD-S 1.6, which only proposes structures, 2 runs (127 atoms): 613 to 728 s each on 4 vCPUs (AMD EPYC).", "a search for single sites' forms with the learned potential PET-OMat-S 1.0, which only proposes structures, 2 runs (127 atoms): 407 to 592 s each on 4 vCPUs (AMD EPYC).", "a r²SCAN relaxation in VASP, 2 runs (127 atoms): 755 to 1,007 s each on 32 vCPUs (AMD EPYC, Intel Xeon).", "a search for the guest's forms at a vacancy with the learned potential PET-OMat-S 1.0, which only proposes structures, 4 runs (128 atoms): 76 to 224 s each on 8 vCPUs (AMD EPYC, Intel Xeon).", "a search for the guest's forms at a vacancy with the learned potential PET-MAD-S 1.6, which only proposes structures, 2 runs (128 atoms): 183 to 233 s each on 8 vCPUs (AMD EPYC)."]}